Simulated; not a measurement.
{"formula": "FrGaO2", "space_group": "Ima2", "property": "orbital make-up of the electronic states", "method": {"name": "r²SCAN, with Löwdin's projections of the states", "program": "our DFT code", "known_error": "In our tests on 61 crystals, our DFT code and VASP agreed within 0.05 eV on a centre and 1 point on a share nine times in ten, but another choice of orbitals often changes a share by 10 to 60% of itself, and typically moves a centre by 0.1 eV, or by 0.3 for an early metal's d and 0.7 for a metal's p."}, "notes": ["Our DFT code projects the states on free atoms' orbitals, made orthogonal by Löwdin's method, and our own script averages over energy, so counts and shares are approximate.", "A shell's centre is the mean energy of the middle 80% of its filled states, over all its element's atoms, and its marks are the means around their 10% and 90% points. Its count includes its share of the bonds, so a formally empty shell has one too.", "What a shell has below the lowest energy that is counted, as in the 2s bands of N, O and F, is left out, so its count can be short.", "Energies are from the valence-band top, and states are counted down to −12 eV, or −17 for Ga 4s. A shell may have gaps between its marks, so its centre is a mean and needn't be a level. Weight in a distant band can pull a mark far out, and the centre too.", "The shares of the highest filled and the lowest empty state are means over any states that are degenerate with them. Those within 0.3 eV can differ, since a flatter band nearby can outweigh that state.", "The values leave out spin–orbit coupling.", "The remaining notes are on the crystal's structure and ground state.", "Nearly all the compounds of Fr from which the hull is built are copies of like elements' compounds, so a missing competing phase is likelier than usual.", "The gap in r²SCAN is typically 20 to 30% too narrow, by our tests."], "caution": "Some of these results are doubtful; see the notes after them.", "structure": {"cell": {"a": 5.963, "b": 8.435, "c": 5.906}, "sites": [["Fr", "4b", 0.25, 0.1257, 0], ["Ga", "4b", 0.25, 0.6258, 0.0013], ["O", "4a", 0, 0, 0.5411], ["O", "4b", 0.25, 0.7136, 0.7146]], "relaxed_in": "r²SCAN", "starting_structure": "a guess, made by putting other elements into another crystal's structure, with its cell estimated from like compounds, by learned potentials and a fit to DFT's volumes"}, "values": {"filled_shells": {"Ga 4s": {"electrons_per_atom": 0.5, "centre_eV": -5.42, "lower_mark_eV": -7.5, "upper_mark_eV": -3.6}, "Ga 4p": {"electrons_per_atom": 0.9, "centre_eV": -3.25, "lower_mark_eV": -7.8, "upper_mark_eV": -1.0}, "O 2p": {"electrons_per_atom": 5.1, "centre_eV": -1.31, "lower_mark_eV": -4.4, "upper_mark_eV": -0.2}}, "shares_within_0.3_eV_of_the_valence_band_top_percent": {"O 2p": 96, "the rest": 3}, "shares_within_0.3_eV_of_the_conduction_band_bottom_percent": {"Ga 4s": 23, "O 2p": 6, "the rest": 70}, "shares_of_the_highest_filled_state_percent": {"O 2p": 98, "the rest": 2}, "shares_of_the_lowest_empty_state_percent": {"Ga 4s": 23, "O 2p": 3, "the rest": 74}}, "ground_state": {"method": "r²SCAN", "program": "our DFT code", "energy_above_hull_meV_per_atom": 0, "magnetic_order": "none"}, "notes_on_the_results": {"notes": ["The rest of the states lies in shells that aren't named, such as most elements' outer s, or in no orbital, as between the atoms. At the conduction-band bottom it is so large that the named shells are a poor description. Most metals' empty p shells aren't projected on, so their neighbours' counts and shares take in part of that weight.", "The remaining notes are on the crystal's structure and ground state.", "The crystal's relaxation began in space group Pna2_1 with 16 atoms in the primitive cell, and ended within 0.03 Å of the higher symmetry of space group Ima2."]}, "run_times": {"this_property": ["Our DFT code, r²SCAN single point with density of states (8 atoms, 6×6×6 k-mesh, 13×13×13 k-mesh for the density of states): 52 s on 16 vCPUs (Intel Xeon)."]}}